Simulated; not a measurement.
{"series": "O replaced by 2 Br (6 for each (1×1) cell), on bare (111) faces of the class: oxide", "what_changes": "the material, and with it the slab's cell and thickness", "about": "These values are gathered from the members' own records, and the series may have further members that aren't given here. A pair of members is compared in the methods that have both. The methods disagree on it if two put it in opposite orders, each by more than any stated margin, and it's otherwise too close to tell if one is within that margin. Signs are counted likewise. A percentage is null where the mean size is within the margin. Agreement between methods doesn't show that they're right.", "quantities": [{"quantity": "the mean energy of O(surface) + 2 HBr(g) → 2 Br(surface) + H₂O(g), in eV", "methods_and_checks": ["r²SCAN+rVV10, on the lowest structures that a search on learned potentials and DFT's relaxations found. A mean or a change counts from the starting surface. RPBE, rev-vdW-DF2 and HSE06 are single points on the r²SCAN+rVV10 structures and lattice, and of those only rev-vdW-DF2 has dispersion. The cell keeps the untreated lattice, so a modified layer can be strained. Energies have no zero-point, thermal or spin–orbit terms, and none is a barrier. These values haven't been checked against measurements."], "members": [{"member": "bare bixbyite In₂O₃(111), at 3.4 per nm²", "note": "Back bonds broken in the cell, besides those of the atoms that were exchanged: 1. Added atoms that lie beneath a neighbour: 1. Atoms other than H, N, O, S and halogens that lie over 1.2 Å from the starting places that they best match: 1 In (up to 6.1 Å; 1 lifted by over 1.5 Å, and at most 2.9). New bonds among the surface's own atoms: 1 In–O.", "r²SCAN+rVV10": -2.63, "RPBE": -1.69, "rev-vdW-DF2": -2.33, "HSE06": -2.33}, {"member": "bare bixbyite Y₂O₃(111), at 3.1 per nm²", "note": "Back bonds broken in the cell, besides those of the atoms that were exchanged: 2. Added atoms that lie beneath a neighbour: 0. New bonds among the surface's own atoms: 4 Y–O.", "r²SCAN+rVV10": -3.26, "RPBE": -2.1, "rev-vdW-DF2": -2.85, "HSE06": -2.86}], "agreement": {"margin": 0.03, "all methods": {"on_each_member's_sign": {"agree": 2, "disagree": 0}, "on_each_pair's_order": {"agree": 1, "disagree": 0}}, "RPBE against r²SCAN+rVV10": {"on_each_member's_sign": {"agree": 2, "disagree": 0}, "on_each_pair's_order": {"agree": 1, "disagree": 0}, "mean_difference": 1.05, "mean_absolute_difference_as_percent_of_the_mean_size": 35.7, "mean_absolute_difference_in_changes_between_members_as_percent_of_their_mean_size": 34.9}, "rev-vdW-DF2 against r²SCAN+rVV10": {"on_each_member's_sign": {"agree": 2, "disagree": 0}, "on_each_pair's_order": {"agree": 1, "disagree": 0}, "mean_difference": 0.355, "mean_absolute_difference_as_percent_of_the_mean_size": 12.1, "mean_absolute_difference_in_changes_between_members_as_percent_of_their_mean_size": 17.5}, "HSE06 against r²SCAN+rVV10": {"on_each_member's_sign": {"agree": 2, "disagree": 0}, "on_each_pair's_order": {"agree": 1, "disagree": 0}, "mean_difference": 0.35, "mean_absolute_difference_as_percent_of_the_mean_size": 11.9, "mean_absolute_difference_in_changes_between_members_as_percent_of_their_mean_size": 15.9}}}, {"quantity": "the rise of the vacuum level over the slab's inside, in eV", "methods_and_checks": ["r²SCAN+rVV10, on the lowest structures that a search on learned potentials and DFT's relaxations found. A mean or a change counts from the starting surface. RPBE, rev-vdW-DF2 and HSE06 are single points on the r²SCAN+rVV10 structures and lattice, and of those only rev-vdW-DF2 has dispersion. The cell keeps the untreated lattice, so a modified layer can be strained. Energies have no zero-point, thermal or spin–orbit terms, and none is a barrier. These values haven't been checked against measurements. A rebuilt layer's shift of levels depends on the structure that its search ended in, which all the methods share. In 76 such layers a second search moved it by a mean 22% (0.24 eV) in r²SCAN+rVV10, and by up to 2 eV, with a change of sign. It moved 78 plain overlayers' shifts by a mean 4%, and seven of those by 0.05 to 0.5 eV."], "members": [{"member": "bare bixbyite In₂O₃(111), at 3.4 per nm²", "r²SCAN+rVV10": 1.1, "RPBE": 1.08, "rev-vdW-DF2": 0.93, "HSE06": 1.18}, {"member": "bare bixbyite Y₂O₃(111), at 3.1 per nm²", "r²SCAN+rVV10": 1.61, "RPBE": 1.56, "rev-vdW-DF2": 1.44, "HSE06": 1.63}], "agreement": {"margin": 0.03, "all methods": {"on_each_member's_sign": {"agree": 2, "disagree": 0}, "on_each_pair's_order": {"agree": 1, "disagree": 0}}, "RPBE against r²SCAN+rVV10": {"on_each_member's_sign": {"agree": 2, "disagree": 0}, "on_each_pair's_order": {"agree": 1, "disagree": 0}, "mean_difference": -0.035, "mean_absolute_difference_as_percent_of_the_mean_size": 2.6, "mean_absolute_difference_in_changes_between_members_as_percent_of_their_mean_size": 5.9}, "rev-vdW-DF2 against r²SCAN+rVV10": {"on_each_member's_sign": {"agree": 2, "disagree": 0}, "on_each_pair's_order": {"agree": 1, "disagree": 0}, "mean_difference": -0.17, "mean_absolute_difference_as_percent_of_the_mean_size": 12.5, "mean_absolute_difference_in_changes_between_members_as_percent_of_their_mean_size": 0.0}, "HSE06 against r²SCAN+rVV10": {"on_each_member's_sign": {"agree": 2, "disagree": 0}, "on_each_pair's_order": {"agree": 1, "disagree": 0}, "mean_difference": 0.05, "mean_absolute_difference_as_percent_of_the_mean_size": 3.7, "mean_absolute_difference_in_changes_between_members_as_percent_of_their_mean_size": 11.8}}}]}